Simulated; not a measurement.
{"formula": "ScB9N", "space_group": "R-3m", "property": "orbital make-up of the electronic states", "method": {"name": "r²SCAN, with Löwdin's projections of the states", "program": "our DFT code", "known_error": "In our tests on 61 crystals, our DFT code and VASP agreed within 0.05 eV on a centre and 1 point on a share nine times in ten, but another choice of orbitals often changes a share by 10 to 60% of itself, and typically moves a centre by 0.1 eV, or by 0.3 for an early metal's d and 0.7 for a metal's p."}, "notes": ["Our DFT code projects the states on free atoms' orbitals, made orthogonal by Löwdin's method, and our own script averages over energy, so counts and shares are approximate.", "A shell's centre is the mean energy of the middle 80% of its filled states, over all its element's atoms, and its marks are the means around their 10% and 90% points. Its count includes its share of the bonds, so a formally empty shell has one too.", "Energies are from the Fermi level, and states are counted down to −12 eV. A shell may have gaps between its marks, so its centre is a mean and needn't be a level. Weight in a distant band can pull a mark far out, and the centre too.", "Densities of states are of both spins, and are converged to about 5%, except beside narrow peaks and in dips. Those at the Fermi level are averaged over about 0.1 eV, so beside a steep edge they take in its tail.", "The rest of the states lies in shells that aren't named, such as most elements' outer s, or in no orbital, as between the atoms. Most metals' empty p shells aren't projected on, so their neighbours' counts and shares take in part of that weight.", "The d shell of Sc is wide enough to take in part of the neighbours' states, so its weight in the filled states and at the Fermi level can be too high."], "caution": "Some of these results are doubtful; see the notes after them.", "values": {"filled_shells": {"Sc 3d": {"electrons_per_atom": 1.6, "centre_eV": -3.61, "lower_mark_eV": -8.5, "upper_mark_eV": -0.5}, "B 2p": {"electrons_per_atom": 2.1, "centre_eV": -6.02, "lower_mark_eV": -10.1, "upper_mark_eV": -3.0}, "N 2p": {"electrons_per_atom": 4.0, "centre_eV": -6.82, "lower_mark_eV": -10.0, "upper_mark_eV": -3.1}}, "states_at_the_fermi_level_per_eV_per_atom": 0.085, "mean_states_per_eV_per_atom_in_ranges_from_the_fermi_level": {"−1.5 to 0 eV": 0.061, "−0.3 to 0 eV": 0.048, "0 to 0.3 eV": 0.13, "0 to 1.5 eV": 0.19}, "shares_at_the_fermi_level_percent": {"Sc 3d": 58, "B 2p": 37, "the rest": 5}, "states_at_the_fermi_level_per_eV_per_atom_of_its_element": {"Sc 3d": 0.54, "B 2p": 0.038, "N 2p": 0.004}}, "structure": {"cell": {"a": 5.455, "c": 20.23}, "sites": [["Sc", "6c", 0, 0, 0.1967], ["B", "18h", 0.1081, 0.8919, 0.0678], ["B", "18h", 0.1086, 0.8914, 0.5351], ["B", "18h", 0.1565, 0.8435, 0.6816], ["N", "6c", 0, 0, 0.3043]], "relaxed_in": "r²SCAN", "starting_structure": "a guess, made by putting other elements into another crystal's structure, and relaxing or resizing it with learned potentials"}, "ground_state": {"method": "r²SCAN", "program": "our DFT code", "energy_above_hull_meV_per_atom": 0, "magnetic_order": "none"}, "notes_on_the_results": {"notes": ["What a shell has below the lowest energy that is counted, as in the 2s bands of N, O and F, is left out, so its count can be short. That limit may run through a band here, so the marks and centres of B 2p and N 2p may depend on it.", "Within 1.5 eV of the Fermi level the density of states, per eV and atom and averaged over about 0.1 eV, is highest (0.40) at the upper end of that range. Unaveraged, it is under 0.002, as in a gap or a very light band, from about −1.74 to −1.39 eV."]}, "run_times": {"this_property": ["Our DFT code, r²SCAN single point with density of states (22 atoms, 8×8×8 k-mesh, 14×14×14 k-mesh for the density of states): 16 s on 16 vCPUs (AMD EPYC)."]}}